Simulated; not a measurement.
{"series": "Adsorption of the hydrogen halides on hydroxylated α-Al₂O₃(0001), with 15.3 bridging OH per nm², beyond DFT", "what_changes": "the halogen", "about": "These values are gathered from the members' own records, and the series may have further members that aren't given here. A pair of members is compared in the methods that have both. The methods disagree on it if two put it in opposite orders, each by more than any stated margin, and it's otherwise too close to tell if one is within that margin. Signs are counted likewise. A percentage is null where the mean size is within the margin. Agreement between methods doesn't show that they're right.", "quantities": [{"quantity": "adsorption energy, in eV", "methods_and_checks": ["Plane-wave PAW DFT, with one adsorbate in a periodic slab's cell. A learned potential proposed the poses, r²SCAN+rVV10 relaxed the best, and the other functionals took its lowest structure, which they relaxed again on metals and left as it was elsewhere, so another form may be lower in them. Each value is for the lowest structure found in which the adsorbate stays whole, counted from the clean slab and the free adsorbate, and is negative for binding. A member that reacted in every start, or in effect in its lowest structure, is missing. Reactions weren't searched for and no barrier was calculated, so a member with no remark on a lower product may be only metastable too. Members can also differ in their cell, as each one's coverage shows, and unlike surfaces in their slab's thickness and in how fully they're ended. The methods beyond DFT are single points on r²SCAN+rVV10's structures. The RPA takes the whole slab and PBEsol's orbitals, and rSE adds renormalised single excitations. A CCSD(T)-corrected value is RPA+rSE's on the slab, or failing that r²SCAN+rVV10's, plus CCSD(T)'s difference from it on a capped cluster."], "members": [{"member": "HF", "note": "0.7 per nm²; hydrogen-bonded; in r²SCAN+rVV10 its class is unchecked against measurements; in RPA+rSE its class is unchecked against measurements", "RPA+rSE": -0.86, "RPA": -0.72, "r²SCAN+rVV10": -0.95, "rev-vdW-DF2": -0.9, "RPBE-D3": -0.84, "HSE06-D3": -0.89, "ωB97M-V": -0.84}, {"member": "HCl", "note": "0.7 per nm²; hydrogen-bonded; the search also met a lower product of a reaction, at -1.04 eV in r²SCAN+rVV10; in r²SCAN+rVV10 its class is unchecked against measurements; in RPA+rSE its class is unchecked against measurements", "RPA+rSE": -0.36, "RPA": -0.25, "r²SCAN+rVV10": -0.5, "rev-vdW-DF2": -0.45, "RPBE-D3": -0.46, "HSE06-D3": -0.51, "ωB97M-V": -0.38}, {"member": "HBr", "note": "0.7 per nm²; no bond to the surface; the search also met a lower product of a reaction, at -1.19 eV in r²SCAN+rVV10; in r²SCAN+rVV10 its class is unchecked against measurements; in RPA+rSE its class is unchecked against measurements", "RPA+rSE": -0.29, "RPA": -0.19, "r²SCAN+rVV10": -0.31, "rev-vdW-DF2": -0.29, "RPBE-D3": -0.32, "HSE06-D3": -0.35, "ωB97M-V": -0.3}], "agreement": {"margin": 0.05, "all methods": {"on_each_member's_sign": {"agree": 3, "disagree": 0}, "on_each_pair's_order": {"agree": 3, "disagree": 0}}, "RPA against RPA+rSE": {"on_each_member's_sign": {"agree": 3, "disagree": 0}, "on_each_pair's_order": {"agree": 3, "disagree": 0}, "mean_difference": 0.117, "mean_absolute_difference_as_percent_of_the_mean_size": 23.2, "mean_absolute_difference_in_changes_between_members_as_percent_of_their_mean_size": 7.0}, "r²SCAN+rVV10 against RPA+rSE": {"on_each_member's_sign": {"agree": 3, "disagree": 0}, "on_each_pair's_order": {"agree": 3, "disagree": 0}, "mean_difference": -0.0833, "mean_absolute_difference_as_percent_of_the_mean_size": 16.6, "mean_absolute_difference_in_changes_between_members_as_percent_of_their_mean_size": 21.1}, "rev-vdW-DF2 against RPA+rSE": {"on_each_member's_sign": {"agree": 3, "disagree": 0}, "on_each_pair's_order": {"agree": 3, "disagree": 0}, "mean_difference": -0.0433, "mean_absolute_difference_as_percent_of_the_mean_size": 8.6, "mean_absolute_difference_in_changes_between_members_as_percent_of_their_mean_size": 15.8}, "RPBE-D3 against RPA+rSE": {"on_each_member's_sign": {"agree": 3, "disagree": 0}, "on_each_pair's_order": {"agree": 3, "disagree": 0}, "mean_difference": -0.0367, "mean_absolute_difference_as_percent_of_the_mean_size": 9.9, "mean_absolute_difference_in_changes_between_members_as_percent_of_their_mean_size": 21.1}, "HSE06-D3 against RPA+rSE": {"on_each_member's_sign": {"agree": 3, "disagree": 0}, "on_each_pair's_order": {"agree": 3, "disagree": 0}, "mean_difference": -0.08, "mean_absolute_difference_as_percent_of_the_mean_size": 15.9, "mean_absolute_difference_in_changes_between_members_as_percent_of_their_mean_size": 21.1}, "ωB97M-V against RPA+rSE": {"on_each_member's_sign": {"agree": 3, "disagree": 0}, "on_each_pair's_order": {"agree": 3, "disagree": 0}, "mean_difference": -0.00333, "mean_absolute_difference_as_percent_of_the_mean_size": 3.3, "mean_absolute_difference_in_changes_between_members_as_percent_of_their_mean_size": 7.0}}}]}